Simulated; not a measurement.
{"material": "C2/c ZnSiO₃(110) on Fm-3m ZrO₂(111)", "family": "junctions of semiconductors and insulators", "design": {"substrate": "ZrO2 Fm-3m", "film": "ZnSiO3", "fit": 1}, "method": "One abrupt interface between two stoichiometric slabs in vacuum, at 0 K, with the film strained to the substrate. Indices are on the axes of each space group's standard setting. Each crystal was relaxed beforehand in r²SCAN+rVV10 in VASP. The learned potential PET-MAD ranked its faces and endings, and with D3 chose the arrangement, and but for magnetic metals and some other magnets set the film's thinning and inner displacements and each slab's far face, which DFT holds as they are. r²SCAN+rVV10 in our DFT code (PAW, 480 eV, dipole correction) relaxed up to 6 Å on each side of the interface, and the same atoms of each slab alone, for up to three pairs of endings. The values are those of the pair with the highest work of separation less the cost of its two cuts, which is the potential's less what the bare slabs gain in DFT. Band edges are those of the unstrained bulk crystals in HSE06, plus any spin–orbit shift from r²SCAN in VASP, lined up by the atoms' potentials in each slab's middle, and followed to the interface along any field there.", "check_against_measurements": {"summary": "The valence offsets were compared with published measurements on 103 pairs, whatever face was measured, and the conduction offsets on 40, many of them derived from measured gaps. They were 0.91 and 0.93 eV off (root mean square). Half of the valence offsets were within 0.38 eV, but 19 missed by over 1 eV, and the worst by 3.9 eV. Sorted afterwards, those with a face that is said to be made neutral by a partly filled plane, or with a warning of a field, did no better than predicting no change, and those with a gap of over 6 eV were about 1.2 eV off. The work and the dipole are unchecked. About a fifth of the library was added after this comparison: most of its magnets, ordered alloys and semimetals, every crystal of over 24 atoms, and those with Pr, Nd or a noble gas.", "properties": {"valence offset": {"bar": "missed, with a mean error in a change of 0.92 eV, against a bar of 0.35 and 1.76 for predicting no change", "least_change_taken_as_resolved": "0.95 eV"}, "conduction offset": {"bar": "missed, with a mean error in a change of 0.70 eV, against a bar of 0.35 and 1.42 for predicting no change", "least_change_taken_as_resolved": "0.95 eV"}}}, "known_limit": "Our DFT code often warns that a k-mesh, which is shifted off Γ, lacks the crystal's symmetry. For 107 bulk crystals with that warning, the HSE06 gaps were within 0.1 eV of VASP's. Its effect on the slabs is untested.", "warnings": ["Nothing tests how far the two crystals would react in time, or whether this interface could be grown. Other faces, endings or oxygen contents can give very different values."], "caution": "Some of these results are doubtful; see the notes after them.", "substrate": {"formula": "ZrO2", "space_group": "Fm-3m", "lattice_lengths_A": [5.081, 5.081, 5.081], "face": "(111)", "cells_in_the_ending": 1, "outer_planes_before_relaxing": "O, Zr at 0.7 Å, O at 1.5 Å, O at 2.9 Å", "on_the_relaxed_bare_face": "each element's outermost atom lies at a depth of 0.0 Å for O and 0.8 Å for Zr", "hse06_gap_eV": 5.0, "r2scan_rvv10_gap_without_spin_orbit_coupling_eV": 3.89, "spin_orbit_coupling_included": true, "bare_ionisation_energy_eV": 7.88, "bare_electron_affinity_eV": 2.89}, "film": {"formula": "ZnSiO3", "space_group": "C2/c", "lattice_lengths_A": [9.714, 9.108, 5.284], "face": "(110)", "cells_in_the_ending": 1, "outer_planes_before_relaxing": "O, ZnO at 0.5 Å, ZnSiO at 1.2 Å, O at 1.9 Å", "on_the_relaxed_bare_face": "each element's outermost atom lies at a depth of 0.0 Å for O, 0.6 Å for Zn and 1.0 Å for Si", "note": "The lattice lengths are the unstrained crystal's, and the bare levels the strained film's.", "hse06_gap_eV": 5.55, "r2scan_rvv10_gap_without_spin_orbit_coupling_eV": 4.15, "spin_orbit_coupling_included": true, "bare_ionisation_energy_eV": 9.28, "bare_electron_affinity_eV": 3.73}, "fit": "2 cells of ZnSiO₃(110) on 6 of ZrO₂(111), with [1-12] along [10-1], in 67.1 Å² and 246 atoms; the film is strained by +2.0% and −3.2% in the plane and +0.5% along its normal", "values": {"valence_offset_eV": -1.02, "conduction_offset_eV": -0.46, "work_of_separation_J_per_m2": 1.31, "shortest_distance_across_A": 1.9, "interface_dipole_eV": 0.39, "alignment": "staggered (type II), with the lower conduction edge in ZnSiO₃ and the higher valence edge in ZrO₂"}, "standard_errors": {}, "definitions": {"valence_offset_eV": "The film's valence edge less the substrate's.", "conduction_offset_eV": "The film's conduction edge less the substrate's.", "work_of_separation_J_per_m2": "The energy to part the interface into two relaxed slabs, with the film still strained.", "shortest_distance_across_A": "The shortest distance between an atom of the substrate and one of the film.", "interface_dipole_eV": "How far joining raises the film's levels against the substrate's, from where a common vacuum level puts them."}, "search": ["the learned potential PET-MAD, with D3's dispersion, relaxed 32 placings, and has a work of separation of 1.33 J/m² for this one", "ZrO₂ ends, before relaxing and in one cell of its face, in O, Zr at 0.7 Å, O at 1.5 Å, O at 2.9 Å", "ZnSiO₃ ends, before relaxing and in one cell of its face, in O, ZnO at 0.5 Å, ZnSiO at 1.2 Å, O at 1.9 Å"], "other_endings": [], "bonding": "shortest distance across 1.90 Å (Zn–O, the film's atom first); contacts within 1.17 times their covalent radii and 0.7 Å of both atoms' shortest: Zn–O 4.5 per nm² at 1.90–2.01 Å, O–Zr 6.0 per nm² at 2.16–2.75 Å", "structure": {"cell_A": [[-7.185, 0.0, 0.0], [1.796, -9.334, 0.0], [0.0, 0.0, 53.76]], "symbols": "O Zr O O Zr O O Zr O O Zr O O Zr O O Zr O O Zr O O Zr O O Zr O O Zr O O Zr O O Zr O O Zr O O Zr O O Zr O O Zr O O Zr O O Zr O O Zr O O Zr O O Zr O O Zr O O Zr O O Zr O O Zr O O Zr O O Zr O O Zr O O Zr O O Zr O O Zr O O Zr O O Zr O O Zr O O Zr O O Zr O O Zr O O Zr O O Zr O O Zr O O Zr O O Zr O O Zn O O Si Zn O O O Si Si O O O Zn Si O O Zn O O Zn O O Si Zn O O O Si Si O O O Zn Si O O Zn O O Zn O O Si Zn O O O Si Si O O O Zn Si O O Zn O O Zn O O Si Zn O O O Si Si O O O Zn Si O O Zn O O Zn O O Si Zn O O O Si Si O O O Zn Si O O Zn O O Zn O O Si Zn O O O Si Si O O O Zn Si O O Zn O", "substrate_atoms": 126, "positions_from_the_learned_potential_A": [[-3.59, -4.15, 7.12], [-3.59, -6.23, 7.91], [-1.79, -5.19, 8.65], [-3.59, -6.22, 10.06], [-1.8, -5.19, 10.81], [-3.59, -4.15, 11.53], [-1.8, -5.19, 13.0], [-3.59, -4.15, 13.74], [-3.59, -6.22, 14.47], [-3.59, -4.15, 15.94], [-3.59, -6.22, 16.67], [-1.8, -5.19, 17.4], [-3.59, -6.22, 18.87], [-1.8, -5.19, 19.6], [-3.59, -4.15, 20.34], [-1.78, -5.21, 21.86], [-3.61, -4.15, 22.55], [-3.71, -6.2, 23.22], [-3.3, -4.24, 24.84], [-3.7, -6.27, 25.44], [-0.57, -5.91, 27.24], [-5.39, -1.04, 7.12], [-5.39, -3.12, 7.91], [-3.59, -2.08, 8.65], [-5.39, -3.11, 10.06], [-3.6, -2.08, 10.81], [-5.39, -1.04, 11.53], [-3.59, -2.07, 13.0], [-5.39, -1.04, 13.74], [-5.39, -3.11, 14.47], [-5.39, -1.04, 15.94], [-5.39, -3.11, 16.67], [-3.59, -2.07, 17.4], [-5.39, -3.11, 18.87], [-3.59, -2.07, 19.6], [-5.39, -1.04, 20.34], [-3.68, -2.03, 21.81], [-5.4, -1.03, 22.56], [-5.34, -3.24, 23.46], [-5.47, -1.01, 24.7], [-5.19, -3.09, 25.58], [-3.52, -1.96, 26.17], [0.0, -4.15, 7.12], [-0.0, -6.23, 7.91], [-5.39, -5.19, 8.65], [0.0, -6.22, 10.06], [-5.39, -5.19, 10.81], [0.0, -4.15, 11.53], [-5.39, -5.19, 13.0], [0.0, -4.15, 13.74], [-0.0, -6.22, 14.47], [0.0, -4.15, 15.94], [0.0, -6.22, 16.67], [-5.39, -5.19, 17.4], [0.0, -6.22, 18.87], [-5.39, -5.19, 19.6], [0.0, -4.15, 20.34], [-5.41, -5.11, 21.74], [0.02, -4.2, 22.55], [0.13, -6.33, 23.2], [-0.42, -4.38, 24.63], [0.11, -6.32, 25.41], [-5.43, -5.14, 25.76], [-1.79, -1.04, 7.12], [-1.8, -3.12, 7.91], [0.0, -2.08, 8.65], [-1.8, -3.11, 10.06], [-0.0, -2.08, 10.81], [-1.8, -1.04, 11.53], [-0.0, -2.07, 13.0], [-1.8, -1.04, 13.74], [-1.8, -3.11, 14.47], [-1.8, -1.04, 15.94], [-1.8, -3.11, 16.67], [-0.0, -2.07, 17.4], [-1.8, -3.11, 18.87], [-0.0, -2.07, 19.6], [-1.8, -1.04, 20.34], [0.09, -2.12, 21.86], [-1.77, -0.99, 22.51], [-1.86, -3.02, 23.15], [-1.55, -1.11, 24.67], [-1.72, -2.99, 25.27], [0.14, -2.34, 26.23], [-1.79, -7.26, 7.12], [-3.59, -0.01, 7.91], [0.0, -8.3, 8.65], [-3.59, -0.0, 10.06], [-0.0, -8.3, 10.81], [-1.8, -7.26, 11.53], [-0.0, -8.3, 13.0], [-1.8, -7.26, 13.74], [-1.8, -9.33, 14.47], [-1.8, -7.26, 15.94], [-3.59, -0.0, 16.67], [-0.0, -8.3, 17.4], [-3.59, -0.0, 18.87], [-0.0, -8.3, 19.6], [-1.8, -7.26, 20.34], [-0.08, -8.31, 21.74], [-1.77, -7.24, 22.55], [-1.71, -9.29, 23.43], [-1.86, -6.97, 24.73], [-1.81, -9.27, 25.51], [-0.04, -8.35, 25.92], [-5.39, -7.26, 7.12], [-0.0, -0.01, 7.91], [-3.59, -8.3, 8.65], [-7.18, -0.0, 10.06], [-3.6, -8.3, 10.81], [-5.39, -7.26, 11.53], [-3.59, -8.3, 13.0], [-5.39, -7.26, 13.74], [1.8, -9.33, 14.47], [-5.39, -7.26, 15.94], [-0.0, -0.0, 16.67], [-3.59, -8.3, 17.4], [-0.0, -0.0, 18.87], [-3.59, -8.3, 19.6], [-5.39, -7.26, 20.34], [-3.49, -8.34, 21.82], [-5.37, -7.29, 22.49], [1.77, -9.28, 23.12], [-5.27, -7.42, 24.79], [-7.16, -0.04, 25.59], [-3.46, -8.32, 26.32], [-5.43, -0.44, 46.64], [-2.01, -3.66, 46.03], [-3.04, -1.9, 46.2], [-0.63, -2.54, 45.18], [-4.41, -1.17, 45.68], [-4.42, -5.62, 45.03], [-5.17, -2.26, 44.71], [-2.98, -4.45, 44.45], [-3.64, -0.0, 44.68], [-6.55, -3.05, 44.34], [-3.04, -3.97, 42.91], [-2.84, -2.33, 42.88], [0.41, -2.79, 42.76], [-4.52, -4.51, 42.43], [-5.53, -1.66, 41.88], [-2.55, -1.15, 41.78], [-2.0, -4.56, 41.82], [-3.99, -0.72, 41.23], [-3.1, -8.23, 41.05], [-4.27, -6.42, 40.63], [-6.2, -2.41, 40.1], [-2.88, -5.26, 39.68], [-3.79, -3.44, 39.5], [-3.95, -8.9, 39.02], [-5.21, -2.96, 38.93], [-2.24, -2.49, 38.86], [-5.95, -4.24, 38.22], [-3.62, -6.1, 37.92], [-4.9, -1.74, 37.88], [-4.76, -0.11, 37.85], [-3.92, -5.57, 36.43], [-3.79, -3.94, 36.39], [-3.27, -8.91, 36.35], [-2.74, -1.44, 36.05], [-6.45, -3.19, 35.41], [-3.48, -2.71, 35.34], [-2.94, -6.12, 35.26], [-4.9, -2.24, 34.77], [-5.81, -0.42, 34.59], [-2.49, -3.27, 34.18], [-2.62, -8.6, 33.64], [-3.79, -6.78, 33.22], [-4.7, -4.98, 33.09], [-6.67, -1.07, 32.46], [-6.11, -4.5, 32.5], [-3.16, -4.04, 32.42], [-4.14, -1.07, 31.72], [-1.84, -3.01, 31.53], [-5.7, -3.29, 31.46], [-5.63, -1.67, 31.38], [-1.93, -2.77, 29.94], [-5.13, -5.56, 29.42], [-5.83, -1.24, 29.82], [-3.3, -3.53, 29.47], [-4.57, -0.06, 29.13], [-4.2, -4.48, 28.5], [-0.68, -3.3, 29.09], [-5.28, -3.51, 27.8], [-6.68, -2.09, 28.2], [-3.34, -5.37, 27.45], [-0.94, -5.1, 46.64], [-4.7, -8.32, 46.03], [-5.74, -6.57, 46.2], [-3.33, -7.21, 45.18], [0.08, -5.83, 45.68], [-1.72, -0.95, 45.03], [-0.68, -6.92, 44.71], [1.51, -9.12, 44.45], [0.85, -4.67, 44.68], [-2.06, -7.71, 44.34], [1.45, -8.64, 42.91], [-5.54, -7.0, 42.88], [-2.28, -7.45, 42.76], [-0.03, -9.18, 42.43], [-1.04, -6.33, 41.88], [-5.25, -5.82, 41.78], [-4.7, -9.23, 41.82], [0.5, -5.38, 41.23], [-0.41, -3.56, 41.05], [-1.57, -1.75, 40.63], [-1.71, -7.07, 40.1], [-0.18, -0.59, 39.68], [0.71, -8.1, 39.5], [-1.26, -4.23, 39.02], [-0.72, -7.63, 38.93], [-4.93, -7.16, 38.86], [-1.46, -8.9, 38.22], [-0.93, -1.44, 37.92], [-0.41, -6.41, 37.88], [-0.27, -4.77, 37.85], [-1.23, -0.9, 36.43], [0.7, -8.61, 36.39], [-0.57, -4.24, 36.35], [-5.43, -6.11, 36.05], [-1.96, -7.86, 35.41], [1.02, -7.38, 35.34], [-0.24, -1.45, 35.26], [-0.41, -6.91, 34.77], [-1.32, -5.09, 34.59], [-5.18, -7.94, 34.18], [0.07, -3.93, 33.64], [-1.1, -2.12, 33.22], [-1.99, -0.32, 33.09], [-2.17, -5.79, 32.56], [-1.61, -9.17, 32.51], [1.31, -8.65, 32.4], [0.33, -5.75, 31.78], [-4.7, -7.46, 31.48], [-1.23, -7.97, 31.47], [-1.16, -6.33, 31.41], [-4.9, -7.18, 29.9], [-1.94, -1.13, 29.71], [-1.42, -5.88, 29.9], [0.88, -7.93, 29.51], [0.07, -5.06, 28.82], [0.22, -9.2, 28.72], [-3.61, -7.67, 29.1], [-1.27, -8.79, 28.18], [-2.05, -6.77, 28.22], [-0.44, -0.34, 27.66]], "relaxed_positions_A": [[-3.59, -4.15, 7.12], [-3.59, -6.23, 7.91], [-1.79, -5.19, 8.65], [-3.59, -6.22, 10.06], [-1.8, -5.19, 10.81], [-3.59, -4.15, 11.53], [-1.8, -5.19, 13.0], [-3.59, -4.15, 13.74], [-3.59, -6.22, 14.47], [-3.59, -4.15, 15.94], [-3.59, -6.22, 16.67], [-1.8, -5.19, 17.4], [-3.59, -6.22, 18.87], [-1.8, -5.19, 19.6], [-3.59, -4.15, 20.34], [-1.78, -5.21, 21.87], [-3.61, -4.16, 22.55], [-3.71, -6.19, 23.23], [-3.3, -4.23, 24.85], [-3.7, -6.27, 25.44], [-0.57, -5.92, 27.25], [-5.39, -1.04, 7.12], [-5.39, -3.12, 7.91], [-3.59, -2.08, 8.65], [-5.39, -3.11, 10.06], [-3.6, -2.08, 10.81], [-5.39, -1.04, 11.53], [-3.59, -2.07, 13.0], [-5.39, -1.04, 13.74], [-5.39, -3.11, 14.47], [-5.39, -1.04, 15.94], [-5.39, -3.11, 16.67], [-3.59, -2.07, 17.4], [-5.39, -3.11, 18.87], [-3.59, -2.07, 19.6], [-5.39, -1.04, 20.34], [-3.68, -2.03, 21.81], [-5.4, -1.04, 22.56], [-5.35, -3.24, 23.47], [-5.46, -1.01, 24.71], [-5.18, -3.09, 25.58], [-3.51, -1.95, 26.18], [0.0, -4.15, 7.12], [-0.0, -6.23, 7.91], [-5.39, -5.19, 8.65], [0.0, -6.22, 10.06], [-5.39, -5.19, 10.81], [0.0, -4.15, 11.53], [-5.39, -5.19, 13.0], [0.0, -4.15, 13.74], [0.0, -6.22, 14.47], [0.0, -4.15, 15.94], [0.0, -6.22, 16.67], [-5.39, -5.19, 17.4], [0.0, -6.22, 18.87], [-5.39, -5.19, 19.6], [0.0, -4.15, 20.34], [-5.41, -5.12, 21.75], [0.02, -4.2, 22.56], [0.13, -6.34, 23.21], [-0.42, -4.39, 24.63], [0.11, -6.33, 25.41], [-5.43, -5.14, 25.76], [-1.79, -1.04, 7.12], [-1.8, -3.12, 7.91], [0.0, -2.08, 8.65], [-1.8, -3.11, 10.06], [-0.0, -2.08, 10.81], [-1.8, -1.04, 11.53], [0.0, -2.07, 13.0], [-1.8, -1.04, 13.74], [-1.8, -3.11, 14.47], [-1.8, -1.04, 15.94], [-1.8, -3.11, 16.67], [0.0, -2.07, 17.4], [-1.8, -3.11, 18.87], [0.0, -2.07, 19.6], [-1.8, -1.04, 20.34], [0.09, -2.12, 21.86], [-1.77, -0.99, 22.52], [-1.86, -3.02, 23.15], [-1.54, -1.1, 24.68], [-1.71, -2.99, 25.28], [0.14, -2.34, 26.23], [-1.79, -7.26, 7.12], [-3.59, -0.01, 7.91], [0.0, -8.3, 8.65], [-3.59, -0.0, 10.06], [-0.0, -8.3, 10.81], [-1.8, -7.26, 11.53], [0.0, -8.3, 13.0], [-1.8, -7.26, 13.74], [-1.8, -9.33, 14.47], [-1.8, -7.26, 15.94], [-3.59, 0.0, 16.67], [0.0, -8.3, 17.4], [-3.59, 0.0, 18.87], [0.0, -8.3, 19.6], [-1.8, -7.26, 20.34], [-0.08, -8.31, 21.74], [-1.77, -7.24, 22.55], [-1.71, -9.3, 23.43], [-1.86, -6.98, 24.74], [-1.81, -9.26, 25.52], [-0.03, -8.35, 25.92], [-5.39, -7.26, 7.12], [-0.0, -0.01, 7.91], [-3.59, -8.3, 8.65], [-7.18, -0.0, 10.06], [-3.6, -8.3, 10.81], [-5.39, -7.26, 11.53], [-3.59, -8.3, 13.0], [-5.39, -7.26, 13.74], [1.8, -9.33, 14.47], [-5.39, -7.26, 15.94], [0.0, 0.0, 16.67], [-3.59, -8.3, 17.4], [0.0, 0.0, 18.87], [-3.59, -8.3, 19.6], [-5.39, -7.26, 20.34], [-3.49, -8.34, 21.83], [-5.36, -7.29, 22.49], [1.78, -9.28, 23.13], [-5.26, -7.42, 24.79], [-7.15, -0.03, 25.59], [-3.45, -8.32, 26.34], [-5.43, -0.44, 46.65], [-2.01, -3.66, 46.03], [-3.04, -1.91, 46.21], [-0.63, -2.55, 45.18], [-4.41, -1.17, 45.69], [-4.41, -5.62, 45.03], [-5.17, -2.26, 44.71], [-2.97, -4.46, 44.46], [-3.64, -0.01, 44.68], [-6.55, -3.05, 44.35], [-3.04, -3.98, 42.92], [-2.84, -2.34, 42.89], [0.42, -2.79, 42.76], [-4.51, -4.52, 42.44], [-5.52, -1.67, 41.89], [-2.55, -1.15, 41.79], [-2.0, -4.57, 41.82], [-3.99, -0.72, 41.24], [-3.1, -8.24, 41.05], [-4.26, -6.42, 40.64], [-6.2, -2.41, 40.1], [-2.88, -5.27, 39.69], [-3.78, -3.44, 39.5], [-3.95, -8.9, 39.02], [-5.21, -2.97, 38.94], [-2.23, -2.5, 38.87], [-5.95, -4.24, 38.22], [-3.62, -6.11, 37.93], [-4.89, -1.75, 37.89], [-4.76, -0.11, 37.85], [-3.92, -5.58, 36.43], [-3.79, -3.94, 36.4], [-3.27, -8.91, 36.36], [-2.73, -1.45, 36.06], [-6.45, -3.2, 35.42], [-3.47, -2.72, 35.35], [-2.94, -6.12, 35.26], [-4.9, -2.25, 34.78], [-5.81, -0.43, 34.6], [-2.48, -3.28, 34.18], [-2.62, -8.6, 33.65], [-3.79, -6.79, 33.23], [-4.7, -4.99, 33.1], [-6.67, -1.08, 32.47], [-6.11, -4.51, 32.5], [-3.16, -4.05, 32.43], [-4.14, -1.09, 31.74], [-1.84, -3.02, 31.54], [-5.7, -3.3, 31.46], [-5.63, -1.68, 31.38], [-1.94, -2.76, 29.95], [-5.13, -5.56, 29.45], [-5.83, -1.24, 29.82], [-3.3, -3.52, 29.47], [-4.58, -0.05, 29.11], [-4.2, -4.48, 28.51], [-0.68, -3.3, 29.1], [-5.29, -3.53, 27.8], [-6.69, -2.09, 28.2], [-3.34, -5.36, 27.46], [-0.94, -5.11, 46.65], [-4.7, -8.33, 46.03], [-5.73, -6.57, 46.21], [-3.32, -7.22, 45.18], [0.08, -5.84, 45.69], [-1.72, -0.96, 45.03], [-0.68, -6.93, 44.71], [1.52, -9.12, 44.46], [0.85, -4.67, 44.68], [-2.06, -7.72, 44.35], [1.45, -8.64, 42.92], [-5.53, -7.01, 42.89], [-2.28, -7.46, 42.76], [-0.02, -9.18, 42.44], [-1.03, -6.33, 41.89], [-5.24, -5.82, 41.79], [-4.69, -9.24, 41.82], [0.5, -5.39, 41.24], [-0.41, -3.57, 41.05], [-1.57, -1.76, 40.64], [-1.71, -7.08, 40.1], [-0.18, -0.6, 39.69], [0.71, -8.11, 39.5], [-1.25, -4.24, 39.02], [-0.72, -7.64, 38.94], [-4.93, -7.16, 38.87], [-1.46, -8.91, 38.22], [-0.93, -1.44, 37.93], [-0.4, -6.41, 37.89], [-0.27, -4.78, 37.85], [-1.23, -0.91, 36.43], [0.7, -8.61, 36.4], [-0.57, -4.25, 36.36], [-5.43, -6.12, 36.06], [-1.96, -7.86, 35.42], [1.02, -7.39, 35.35], [-0.24, -1.46, 35.26], [-0.41, -6.92, 34.78], [-1.32, -5.09, 34.6], [-5.18, -7.95, 34.18], [0.07, -3.94, 33.65], [-1.09, -2.12, 33.23], [-1.99, -0.33, 33.1], [-2.17, -5.8, 32.57], [-1.61, -9.18, 32.51], [1.31, -8.66, 32.41], [0.33, -5.76, 31.79], [-4.7, -7.47, 31.49], [-1.24, -7.98, 31.47], [-1.16, -6.34, 31.41], [-4.9, -7.17, 29.91], [-1.93, -1.12, 29.73], [-1.43, -5.87, 29.91], [0.87, -7.92, 29.52], [0.07, -5.05, 28.82], [0.22, -9.2, 28.73], [-3.62, -7.66, 29.1], [-1.27, -8.8, 28.17], [-2.05, -6.76, 28.23], [-0.44, -0.34, 27.67]], "largest_force_eV_per_A": 0.05}, "notes_on_the_results": {"warnings": ["The joined cell has rearranged, moving an atom of O in ZrO₂ by 1.8 Å, and another search could end elsewhere.", "The crystals have begun to react or mix, and the values include that. These atoms have lost at least half of their shortest bonds to their own crystal, and are bonded to the other: 1 O of ZrO₂ (from Zr to Zn)."]}, "run_times": ["structure search with the learned potential PET-MAD and D3 (246 atoms): 812 s on 16 vCPUs (AMD EPYC).", "r²SCAN+rVV10 potentials and edges of a bulk crystal in our DFT code, 2 runs (3 to 20 atoms): 3 to 7 s each on 16 vCPUs (AMD EPYC).", "HSE06 band edges of a bulk crystal in our DFT code, 2 runs (3 to 20 atoms): 7 to 13 s each on 16 vCPUs (AMD EPYC, Intel Xeon).", "r²SCAN+rVV10 relaxation of a slab in our DFT code, 3 runs (120 to 246 atoms): 64 to 224 s each on 16 vCPUs (AMD EPYC).", "r²SCAN+rVV10 single point of a slab in our DFT code, 3 runs (120 to 246 atoms): 43 to 326 s each on 16 vCPUs (AMD EPYC)."]}